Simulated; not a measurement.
{"property": "segregation of a dopant, solute or vacancy to a planar fault", "host": "SiC", "host_structure": "zinc-blende", "fault": "antiphase boundary on (1 1 0)", "guest": "B on a site of C, at a charge of −1", "series": ["Guests on sites of C at the antiphase boundary on (1 1 0) in zinc-blende SiC"], "definition": "A segregation energy is that of the cell with the guest at a site, less that with it at the reference, 8.5 Å from the fault's middle. A negative one means that the fault binds the guest. The two elements change places across the boundary, so that as built like atoms bond, as many of each. As the clean fault relaxed, its two sides moved 0.4 Å sideways from the ideal structure's. The cell has a uniform background of opposite charge, and no free carriers. The record is for this charge alone, which needn't be the stable one.", "method": "r²SCAN, with plane waves and PAW, in a fixed periodic cell of 352 sites, in which the faults lie 17 Å apart and the guest 10.7 Å from its images. The learned potential PET-MAD, which knows no charge, relaxed 24 starts, with the guest or its neighbours pushed off each site. r²SCAN relaxed every atom, from each ideal site, shaken and without symmetry. The plane waves faded out smoothly about a cutoff of 390 eV, with Gaussian smearing of 0.01 eV, and energies are taken to zero width. The k-mesh was 2×2×1, shifted off Γ. The DFT code's search for lower electronic states ran on each final structure, and included magnetic ones. HSE06 and PBEsol repeated the main sites as single points on r²SCAN's structures, at 390 and 390 eV. The structures were scaled by 1.000 for PBEsol, which brings the pure host to that functional's own volume. There is no spin–orbit coupling, and no vibration or temperature. Neighbours are listed out to 2.30 Å, or to 1.22 times the nearest one's distance if that is more.", "known_errors": "No segregation energy has been checked against a measurement. Wider or longer cells moved ten guests' energies by 0.003 eV (3%) on average, and at most by 0.019. A search with about three times the starts, and harder shakes, changed one of 32 cases drawn at random by over 0.01 eV: an interstitial H, by 0.08. None of those guests had a lone pair.", "doubts": ["Some of these results are doubtful; see the notes after them."], "segregation_energy_on_the_site_nearest_the_fault's_middle_eV": {"r2SCAN": -1.122, "HSE06": -1.11, "PBEsol": -1.049}, "agreement": "The methods agree on the sign. They span 0.073, or 7% of their mean size.", "sites": [{"height_ang": -0.74, "segregation_energy_eV": {"r2SCAN": -1.122, "HSE06": -1.11, "PBEsol": -1.049}, "r2SCAN": {"without_the_guest": {"neighbours_ang": "1 C at 1.638, 2 Si at 1.894, 1 Si at 1.925"}, "neighbours_ang": "1 C at 1.676, 2 Si at 1.951, 1 Si at 1.982", "move_off_the_site_ang": 0.1, "gap_on_a_mesh_that_misses_the_band_edges_eV": 0.71}}, {"height_ang": -2.4, "segregation_energy_eV": {"r2SCAN": 0.024, "HSE06": 0.026, "PBEsol": 0.011}, "r2SCAN": {"without_the_guest": {"neighbours_ang": "2 Si at 1.868, 2 Si at 1.884"}, "neighbours_ang": "2 Si at 1.897, 2 Si at 1.904", "move_off_the_site_ang": 0.02, "gap_on_a_mesh_that_misses_the_band_edges_eV": 0.83}}, {"height_ang": -3.88, "segregation_energy_eV": {"r2SCAN": -0.102}, "r2SCAN": {"without_the_guest": {"neighbours_ang": "2 Si at 1.886, 2 Si at 1.899"}, "neighbours_ang": "2 Si at 1.908, 2 Si at 1.922", "move_off_the_site_ang": 0.01, "gap_on_a_mesh_that_misses_the_band_edges_eV": 0.98}}, {"height_ang": -5.44, "segregation_energy_eV": {"r2SCAN": 0.019}, "r2SCAN": {"without_the_guest": {"neighbours_ang": "2 Si at 1.881, 2 Si at 1.886"}, "neighbours_ang": "4 Si at 1.904", "move_off_the_site_ang": 0.0, "gap_on_a_mesh_that_misses_the_band_edges_eV": 1.05}}, {"height_ang": -6.97, "segregation_energy_eV": {"r2SCAN": -0.048}, "r2SCAN": {"without_the_guest": {"neighbours_ang": "4 Si at 1.889"}, "neighbours_ang": "2 Si at 1.907, 2 Si at 1.912", "move_off_the_site_ang": 0.0, "gap_on_a_mesh_that_misses_the_band_edges_eV": 1.14}}, {"height_ang": 8.52, "role": "the reference", "stands_at_eV": 0.0, "r2SCAN": {"without_the_guest": {"neighbours_ang": "4 Si at 1.885"}, "neighbours_ang": "4 Si at 1.905", "move_off_the_site_ang": 0.0, "gap_on_a_mesh_that_misses_the_band_edges_eV": 1.2}}], "clean_fault_r2SCAN": {"energy_mJ_per_m2": 2265, "expansion_along_the_normal_ang": 0.091, "volume_for_each_site_ang3": 10.39}, "perfect_crystal_r2SCAN": {"space_group": "F-43m (216)", "unstrained_cell_to_which_the_indices_refer": {"a_ang": 4.356, "b_ang": 4.356, "c_ang": 4.356, "alpha": 90.0, "beta": 90.0, "gamma": 90.0}, "bulk_modulus_at_fixed_shape_and_sites_GPa": 227, "unstrained_gap_eV": 1.72}, "structures_r2SCAN": {"about": "The atoms are those nearest the guest, in Å from it, with z along the fault's normal.", "cell_ang": [[6.161, -8.713, 0.0], [6.161, 8.713, 0.0], [0.0, 0.0, 34.066]], "at_a_height_of_-0.74_ang": ["B 0.000 0.000 0.000", "C 0.000 0.697 1.525", "Si 1.572 -1.131 -0.232", "Si -1.572 -1.131 -0.231", "Si 0.000 1.073 -1.666", "Si 1.524 1.745 1.540", "Si -1.524 1.745 1.540", "Si 0.000 -0.427 3.005", "C -3.117 -0.023 -0.099", "C 3.117 -0.023 -0.099", "C -1.551 2.173 -1.771", "C 1.551 2.173 -1.771", "C -1.552 -2.220 -1.768", "C 1.553 -2.220 -1.768", "C 0.000 -0.021 -3.247", "Si 1.562 -2.602 1.510", "Si -1.561 -2.602 1.510", "C 3.080 0.660 1.390", "C -3.080 0.660 1.390"], "at_the_reference": ["B 0.000 0.000 0.000", "Si 0.000 -1.101 -1.555", "Si 0.000 -1.100 1.555", "Si -1.557 1.100 0.000", "Si 1.557 1.100 0.000", "C 0.000 -0.003 -3.108", "C 0.000 -0.003 3.108", "C 3.109 0.002 0.000", "C -3.110 0.002 0.000", "C -1.553 -2.199 -1.565", "C -1.553 -2.199 1.565", "C 1.553 -2.199 -1.565", "C 1.553 -2.199 1.565", "C -1.557 2.200 -1.561", "C -1.557 2.200 1.561", "C 1.557 2.200 -1.561", "C 1.557 2.200 1.561"]}, "notes_on_the_results": {"doubts": ["The two farthest sites differ by 0.048 eV, or 4% of the largest energy near the fault, so the reference is that uncertain."]}, "run_times": ["r²SCAN relaxation of the perfect crystal, in the DFT code (2 atoms): 8 s on 8 vCPUs (AMD EPYC).", "a search of a boundary's structures on the learned potential PET-MAD (44 atoms): 53 s on 16 vCPUs (Intel Xeon).", "r²SCAN relaxation of a fault, with single points of it and of the perfect crystal, in the DFT code (44 atoms): 201 s on 16 vCPUs (AMD EPYC).", "a search of a guest's sites and forms on the learned potential PET-MAD (352 atoms): 240 s on 16 vCPUs (AMD EPYC).", "r²SCAN runs of the wide cell without a guest, in the DFT code, 2 runs (352 atoms): 24 to 88 s each on 16 vCPUs (AMD EPYC, Intel Xeon).", "r²SCAN relaxation and single point of a guest at one site, in the DFT code, 6 runs (352 atoms): 394 to 943 s each on 16 vCPUs (Intel Xeon).", "HSE06 single points on r²SCAN's structures, in the DFT code (352 atoms): 1,573 s on 32 vCPUs (AMD EPYC).", "PBEsol search for the perfect crystal's volume, in the DFT code (2 atoms): 3 s on 8 vCPUs (AMD EPYC).", "PBEsol single points on r²SCAN's structures, in the DFT code, 3 runs (352 atoms): 162 to 253 s each on 16 vCPUs (AMD EPYC, Intel Xeon)."]}